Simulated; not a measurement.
{"formula": "EuZnH4", "space_group": "Pnma", "property": "effective masses", "method": {"name": "r²SCAN without spin–orbit coupling or phonons, as the bare bands' conductivity masses, averaged over each edge's carriers at 300 K", "program": "The DFT code and BoltzTraP2 26.3.1", "known_error": "We have no test on magnets or on bands as narrow as its holes', whose masses depend strongly on the functional, and whose real carriers often hop as small polarons."}, "notes": ["A carrier's mass is the harmonic mean over directions.", "The distance to the next band is the least at one k-point, among the states within 0.1 eV of the edge.", "A density-of-states mass is that of one band with both spins which would hold as many carriers.", "Spin–orbit coupling on its heavy atoms can change the masses markedly.", "Spin–orbit coupling splits a degenerate valence top, and can make the holes' density-of-states mass lighter.", "The moments are held in their order, which a real crystal may have lost at 300 K. Another order, even of nearly the same energy, can halve or double a heavy mass.", "r²SCAN puts europium's filled 4f states too high, so the holes here may be theirs where a real crystal's aren't.", "Coordinates of k are in the reciprocal axes of the conventional cell.", "The remaining notes are on the crystal's structure and ground state.", "r²SCAN can make the volume of a compound of divalent Eu 5% too small.", "r²SCAN puts europium's filled 4f states too high, so the real gap may be much wider than r²SCAN's.", "r²SCAN can choose the wrong magnetic order, or give one to a crystal that really has none."], "caution": "Some of these results are doubtful; see the notes after them.", "structure": {"cell": {"a": 8.299, "b": 4.899, "c": 6.545}, "sites": [["Eu", "4c", 0.1862, 0.25, 0.1524], ["Zn", "4c", 0.0509, 0.25, 0.6816], ["H", "4c", 0.1962, 0.25, 0.5174], ["H", "4c", 0.3604, 0.25, 0.8645], ["H", "8d", 0.0838, 0.5144, 0.8317]], "relaxed_in": "r²SCAN", "starting_structure": "a guess, made by putting other elements into another crystal's structure, and relaxing or resizing it with learned potentials"}, "values": {"electron_mass_mₑ": 1.1, "electron_masses_by_direction_mₑ": {"along b": 1.0, "along c": 1.0, "along a": 1.4}, "electron_density_of_states_mass_mₑ": 1.4, "effective_density_of_conduction_states_at_300_K_per_cm3": 4.1e+19, "conduction_bottom_at": "near k = (0, 0, 0.22)", "distance_to_the_next_conduction_band_of_its_spin_eV": 0.0, "distance_to_the_conduction_bottom_of_the_other_spin_eV": 0.22, "hole_mass_mₑ": 13, "hole_masses_by_direction_mₑ": {"along b": 13, "along c": 13, "along a": 13}, "hole_density_of_states_mass_mₑ": 15, "effective_density_of_valence_states_at_300_K_per_cm3": 1.5e+21, "valence_top_at": "zone-boundary point k = (0.5, 0, 0)", "distance_to_the_next_valence_band_of_its_spin_eV": 0.0, "distance_to_the_valence_top_of_the_other_spin_eV": 2.5}, "ground_state": {"method": "r²SCAN", "program": "dft", "energy_above_hull_meV_per_atom": 0, "magnetic_order": "ferromagnetic"}, "notes_on_the_results": {"notes": ["The valence band comes within 0.02 eV of its top at a point near k = (0, 0, 0.22) too.", "Two bands of one spin meet at the valence top, to within 5 meV.", "HSE06 puts the valence top near k = (0, 0.35, 0.43), so the holes' masses may differ from these.", "The gap of these bands, 0.42 eV, is well under HSE06's, 1.86, so their edges may be other states than the real ones, or have other shapes."]}, "run_times": {"this_property": ["r²SCAN single point with band energies, 7 runs (24 atoms, 144 k-points, spin-polarised): from 21 s (bands at 261 k-points) to 1.8 min (bands at 320 k-points) on 16 vCPUs, summing to 6.4 min.", "BoltzTraP2, band interpolation and Boltzmann transport (24 atoms, 33 bands, 684 irreducible k-points): 37 s on 4 vCPUs (AMD EPYC).", "Together these used 1.8 vCPU-hours."]}}